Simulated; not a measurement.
{"film": "amorphous In–Ta oxide (In:Ta = 5:1)", "defect": "one H in an oxygen vacancy", "series": "Single H atoms in oxygen vacancies in amorphous In–Ta oxide (In:Ta = 5:1), from site to site", "method": "Plane-wave PAW DFT in our DFT code, at the one k-point (¼, ¼, ¼) and at the film's own fixed lattice. r²SCAN found the structures, with the middle of a smooth cutoff at 330 eV in the searches and then at 540 eV. HSE06, DD-PBE0 and HISS are single points at those structures, at 510 eV. DD-PBE0 has 1/ε∞ = 0.243 of exact exchange, by the film's calculated ε∞, and HISS is a double range-separated hybrid. An even number of electrons was relaxed without spin, and then tested for a lower magnetic state in r²SCAN, but in the hybrids' single points only at saddles with a narrow gap, and where Ta has about a fifth or more of r²SCAN's highest filled level. \"HSE06, relaxed\" is no single point, but has each structure converged again in HSE06. At each charge DFT relaxed starting structures about the site, and for a full shell that stayed there a learned potential proposed more. The lowest form at the site was taken, which needn't be the lowest in the cell. Where hops were searched, it then settled, step by step, into any lower minimum that it reaches with its electrons kept, either over less than 0.2 eV or, if that minimum is no hop away, by a way no higher than its lowest hop. Values are for the settled form unless they say otherwise. No search was made for single electrons on one or two Ta ions, which r²SCAN may not hold. Only forms with the H on metal were searched, and a hydroxyl beside trapped electrons may lie lower, as one did by 1.1 eV in r²SCAN in a cell of amorphous SnO₂. Further electrons count as the defect's if a metal within 4.2 Å of the H has a good share of them, so their trap may be a new bond beside it. Some starts at −1 moved metals, an O or the H by 1 to 3 Å to make room for one, and how fast such a form arises is unknown. The learned potential followed up only the first round of those starts, and only where that gave a new or lower form. A hop moves an O or H by over 1.5 Å to another site, or changes what an H is bonded to. It keeps any trapped electrons at every minimum and saddle on its way, and in r²SCAN has a barrier back of at least 0.15 eV. Its barrier is r²SCAN's highest saddle over the start, with no zero-point energy or correction for images. Where it has several, those within 0.1 eV of that one were tested too, and some lower ones, as where its prefactor is large. Its rate adds the waiting time over any of them that lengthens the wait by a quarter or more in some method. An untested one may still be the slowest. A rate is along that one way, and counts no time in any minimum but the start. A hop's end may fall further. A single hop may be undone, so these aren't the activation energies of diffusion. Climbing-image nudged elastic bands (NEBs) ran towards the likeliest neighbouring minima. A saddle was sought at each hump, and any that converged was relaxed down both sides, until saddles, or NEBs with no hump, joined the two ends, or a few rounds had run. The lowest hops found are given, with each sort of end in turn. Rates are from harmonic transition-state theory with quantum modes and no thermal expansion, times Skodje and Truhlar's tunnelling factor for a parabolic barrier. A prefactor is one saddle's rate divided by exp(−barrier/kT), so it includes the zero-point energy, which the barrier leaves out. Every method's rate has r²SCAN's prefactor, in which any other mode within 15 cm⁻¹ of zero counts as 15. The modes are the whole cell's, at the lower cutoff. Structures and charges are r²SCAN's. A metal counts as bonded to O and to H within 2.65 and 2.45 Å for In and 2.6 and 2.3 Å for Ta. A bond to O is broken or made if it passes that by 0.15 Å on both sides. Coordinates are in Å from the O, the vacant site, the H or the middle of two H.", "film's_making": "The film is modelled by 6 cubic and periodic cells of 160 atoms, with no surface and no hydrogen of their own. They're fully oxidised (In at +3, Ta at +5), so no cation dopes them, and they have no carriers. A learned potential cooled each from a melt, at 30 K/ps from 1,900 to 700 K, at no pressure. Its cations began mixed at random, and cells so small can't show whether they would separate. r²SCAN relaxed the cells to zero pressure, though a cube keeps a shear stress, mostly of 1 to 2 GPa, and aged them: it put a vacancy (neutral, and +2) or a proton at each O, or a hydride beside each metal atom, relaxed, undid that and relaxed again, and kept forms that were over 0.04 eV lower with no O–O or metal–metal bond. A wider search can still find lower ones. A sputtered or ALD film isn't made so, and its structure may differ.", "known_errors": "A random sample of defects was repeated, across some tens of amorphous oxides of In or Sn with various other cations. At the same structures, 55 r²SCAN barriers differed in VASP by 0.04 eV (root mean square; 5% of their mean). Against the RPA at the same structures, 227 barriers differed by 14% of their mean in r²SCAN, 8% in HSE06, 7% in DD-PBE0 and 18% in HISS (root mean squares). On average r²SCAN's were 7% lower, and HISS's 7% higher. The following tests are of the same methods in amorphous In–Ga–Zn oxides, and not in this film. At 34 sites r²SCAN's search was repeated with twice the effort and another seed. Of their 50 lowest barriers, 37 stayed within 0.05 eV. The rest moved by a median of 24%, and three several-fold, mostly as the defect began in another form. At the full cutoff and with opposite finite differences, 12 hops' r²SCAN prefactors moved by 0.08 of a decade (root mean square; 20%), but the harmonic approximation itself wasn't tested. Converged again in cells eight times as large, in r²SCAN at the lower cutoff, 61 barriers moved by 0.10 eV (root mean square; 12% of their mean), and most where the defect rearranges the film widely. Nine more had saddles whose filled level lay over r²SCAN's conduction edge or within 0.3 eV of it, and at least four of those ionised. Even with their electrons kept at the defect, the nine fell by 25% on average (17% in HSE06 at those structures), and two by over 75%.", "lab_check": "Nothing that this method gives for defects in this film has been checked against measurements. Against six measured amorphous oxides with Sn or Mg, HSE06's gaps were on average 31% too narrow, and HISS's and DD-PBE0's 12 and 15% off (root mean squares). What follows is of the same method in oxides of In, Ga and Zn alone. We found no measured barrier or rate that is known to be this defect's, so these values are unchecked. Models of films' anneals and transistors' drift that were built on like calculations have missed their tests against measurements.", "cell": {"atoms": "In50 Ta10 O100", "side_Å": 12.8, "film's_density_g/cm³": 7.25}, "site": "cell 2, site 88 (In3), an O that was chosen at random, apart from its cell's others", "charges": [{"charge": "+1", "start": {"vacant_O_site_in_the_perfect_film": {"its_metals_(and_how_many_O_each_has)": "In at 2.02 Å (5 O), In at 2.12 Å (6 O), In at 2.26 Å (6 O)", "Bader_charge_e": -1.26, "electron's_potential_energy_over_the_mean_at_O_eV": 0.73}, "hydrogen_is": "H on metal", "hydrogen": [{"nearest_O_Å": 2.754, "its_metals": "In at 1.75 Å (4 O), In at 2.44 Å (5 O)", "Bader_charge_e": -0.39}]}, "search": "36 relaxations at neighbouring places, 23 NEBs and 25 saddles", "hops": [{"hop": "from H on metal to a hydroxyl", "saddles_on_the_way": 1, "H_moves_Å": [1.73], "film's_change": {"furthest_move": "O by 0.19 Å"}, "saddle": {"its_unstable_mode_moves_most": "H", "hydrogen": [{"nearest_O_Å": 1.407, "next_O_Å": 2.61, "between_those_O_Å": 2.82, "nearest_O's_metals": "Ta at 2.00 Å (6 O), In at 2.23 Å (6 O), In at 2.64 Å (6 O)", "its_metals": "In at 1.84 Å (4 O)", "Bader_charge_e": 0.04}], "atoms_within_3.5_Å_of_the_moving_H_xyz": "H 0.00 0.00 0.00; O 0.71 -1.06 -0.60; In 0.31 1.35 1.21; O -0.56 0.63 -2.46; In -1.00 -2.49 -0.49; O 1.21 -0.60 2.40; O 2.40 1.25 0.57; Ta 0.76 -0.72 -2.57; O -2.70 -1.20 -0.76; In 2.82 -0.71 0.93; In -2.58 0.75 -1.52; O 2.44 0.56 -2.44", "imaginary_wavenumber_cm⁻¹": 1131}, "end": {"hydrogen_is": "a hydroxyl", "hydrogen": [{"nearest_O_Å": 0.993, "next_O_Å": 2.57, "between_those_O_Å": 2.83, "nearest_O's_metals": "Ta at 2.14 Å (6 O), In at 2.26 Å (6 O)", "Bader_charge_e": 0.49}], "trapped_electrons": {"of_the_highest_filled_level": "In with 4 O has 28% (and gains 0.85 e)"}}, "end_over_the_start_eV": {"r²SCAN": 0.45, "HSE06": 0.42, "DD-PBE0": 0.43, "HISS": 0.63, "HSE06, relaxed": 0.4}, "barrier_eV": {"r²SCAN": 0.96, "HSE06": 0.98, "DD-PBE0": 0.99, "HISS": 1.16, "HSE06, relaxed": 0.98}, "barrier's_range_across_methods": {"eV": 0.2, "percent_of_their_mean": 20}, "zero-point_change_eV": -0.06, "rates": {"100 °C": {"prefactor_THz": 460.0, "log10_of_the_rate_per_second": {"r²SCAN": 1.7, "HSE06": 1.4, "DD-PBE0": 1.3, "HISS": -1.0, "HSE06, relaxed": 1.5}, "range_in_decades": 2.7, "H's_rate_over_D's": 2.7}, "250 °C": {"prefactor_THz": 210.0, "log10_of_the_rate_per_second": {"r²SCAN": 5.1, "HSE06": 4.8, "DD-PBE0": 4.8, "HISS": 3.2, "HSE06, relaxed": 4.9}, "range_in_decades": 1.9, "H's_rate_over_D's": 1.9}, "400 °C": {"prefactor_THz": 160.0, "log10_of_the_rate_per_second": {"r²SCAN": 7.0, "HSE06": 6.8, "DD-PBE0": 6.8, "HISS": 5.5, "HSE06, relaxed": 6.9}, "range_in_decades": 1.5, "H's_rate_over_D's": 1.6}}}, {"hop": "from H on metal to a hydroxyl", "saddles_on_the_way": 1, "H_moves_Å": [2.14], "film's_change": {"furthest_move": "Ta by 0.26 Å"}, "saddle": {"its_unstable_mode_moves_most": "H", "hydrogen": [{"nearest_O_Å": 1.422, "next_O_Å": 2.7, "between_those_O_Å": 2.67, "nearest_O's_metals": "Ta at 1.95 Å (6 O), In at 2.28 Å (5 O)", "its_metals": "In at 1.94 Å (4 O)", "Bader_charge_e": 0.04}], "atoms_within_3.5_Å_of_the_moving_H_xyz": "H 0.00 0.00 0.00; O -0.57 -0.78 1.04; In 1.51 1.05 -0.63; O -1.56 1.66 1.44; O 2.53 -0.83 0.53; In 1.15 -2.29 0.93; Ta -1.00 0.35 2.57; O 0.89 0.71 2.84; In -1.68 2.54 -0.41; In -2.72 -1.16 -0.91; O -2.57 0.96 -1.52; O 0.46 3.06 -0.65; O -1.42 -1.37 -2.65; O -0.09 -3.29 -0.36; O 2.64 2.12 0.89", "imaginary_wavenumber_cm⁻¹": 1224}, "end": {"hydrogen_is": "a hydroxyl", "hydrogen": [{"nearest_O_Å": 0.977, "next_O_Å": 2.34, "between_those_O_Å": 2.6, "nearest_O's_metals": "Ta at 2.09 Å (6 O), In at 2.29 Å (5 O)", "Bader_charge_e": 0.53}], "trapped_electrons": {"of_the_highest_filled_level": "In with 4 O has 29% (and gains 0.84 e), In with 5 O has 4% (and gains 0.09 e)", "closest_of_those_metals": "In–In at 3.82 Å, against 3.88 in the perfect film"}}, "end_over_the_start_eV": {"r²SCAN": 0.26, "HSE06": 0.2, "DD-PBE0": 0.21, "HISS": 0.39, "HSE06, relaxed": 0.18}, "barrier_eV": {"r²SCAN": 1.01, "HSE06": 1.07, "DD-PBE0": 1.07, "HISS": 1.29, "HSE06, relaxed": 1.06}, "barrier's_range_across_methods": {"eV": 0.28, "percent_of_their_mean": 25}, "zero-point_change_eV": -0.08, "rates": {"100 °C": {"prefactor_THz": 620.0, "log10_of_the_rate_per_second": {"r²SCAN": 1.2, "HSE06": 0.4, "DD-PBE0": 0.3, "HISS": -2.6, "HSE06, relaxed": 0.5}, "range_in_decades": 3.8, "H's_rate_over_D's": 3.3}, "250 °C": {"prefactor_THz": 220.0, "log10_of_the_rate_per_second": {"r²SCAN": 4.6, "HSE06": 4.1, "DD-PBE0": 4.0, "HISS": 1.9, "HSE06, relaxed": 4.1}, "range_in_decades": 2.7, "H's_rate_over_D's": 2.1}, "400 °C": {"prefactor_THz": 150.0, "log10_of_the_rate_per_second": {"r²SCAN": 6.6, "HSE06": 6.2, "DD-PBE0": 6.2, "HISS": 4.5, "HSE06, relaxed": 6.2}, "range_in_decades": 2.1, "H's_rate_over_D's": 1.7}}}, {"hop": "H moves among the metals", "saddles_on_the_way": 1, "H_moves_Å": [2.83], "film's_change": {"furthest_move": "O by 1.97 Å", "move_over_0.5_Å": "12 O and 2 In", "bonds_broken": "8 In–O and 1 Ta–O", "bonds_made": "6 In–O"}, "saddle": {"its_unstable_mode_moves_most": "H", "hydrogen": [{"nearest_O_Å": 2.464, "its_metals": "In at 1.86 Å (4 O), In at 2.11 Å (5 O)", "Bader_charge_e": -0.44}], "atoms_within_3.5_Å_of_the_moving_H_xyz": "H 0.00 0.00 0.00; In -0.14 -0.87 -1.63; In -0.74 0.90 1.76; O -2.06 -0.60 1.22; O 0.44 1.79 -1.79; O 1.55 1.34 1.60; O 2.00 -0.67 -1.85; O -0.48 -2.78 -0.50; O -0.60 2.78 0.30; In 1.54 2.51 -0.14; O -2.34 -1.05 -1.84; Ta -1.46 2.40 -1.48; In 2.84 -0.26 1.70; In -1.73 -2.64 1.33", "imaginary_wavenumber_cm⁻¹": 84}, "end": {"hydrogen_is": "H on metal", "hydrogen": [{"nearest_O_Å": 2.432, "its_metals": "In at 1.82 Å (4 O), Ta at 2.17 Å (5 O)", "Bader_charge_e": -0.49}]}, "end_over_the_start_eV": {"r²SCAN": 1.23, "HSE06": 1.2, "DD-PBE0": 1.2, "HISS": 1.29, "HSE06, relaxed": 1.18}, "barrier_eV": {"r²SCAN": 1.66, "HSE06": 1.66, "DD-PBE0": 1.67, "HISS": 1.77, "HSE06, relaxed": 1.64}, "barrier's_range_across_methods": {"eV": 0.12, "percent_of_their_mean": 7}, "zero-point_change_eV": -0.01, "rates": {"100 °C": {"prefactor_THz": 15.0, "log10_of_the_rate_per_second": {"r²SCAN": -9.3, "HSE06": -9.2, "DD-PBE0": -9.3, "HISS": -10.7, "HSE06, relaxed": -9.0}, "range_in_decades": 1.7, "H's_rate_over_D's": 1.1}, "250 °C": {"prefactor_THz": 15.0, "log10_of_the_rate_per_second": {"r²SCAN": -2.9, "HSE06": -2.8, "DD-PBE0": -2.9, "HISS": -3.8, "HSE06, relaxed": -2.6}, "range_in_decades": 1.2, "H's_rate_over_D's": 1.1}, "400 °C": {"prefactor_THz": 15.0, "log10_of_the_rate_per_second": {"r²SCAN": 0.7, "HSE06": 0.8, "DD-PBE0": 0.7, "HISS": 0.0, "HSE06, relaxed": 0.9}, "range_in_decades": 0.9, "H's_rate_over_D's": 1.1}}}]}], "note_on_the_runs": "A run of rough relaxations has up to four, with the time of all and the steps of the longest.", "run_times": ["rough r²SCAN relaxations of a search, in our DFT code, 9 runs (160 atoms): 658 to 1,087 s each on 4 vCPUs (AMD EPYC, Intel Xeon).", "rough r²SCAN bands, with their saddles and descents, in our DFT code, 23 runs (160 atoms): 244 to 5,313 s each on 4 vCPUs (AMD EPYC, Intel Xeon).", "r²SCAN saddle search and single point, in our DFT code, 3 runs (160 atoms): 360 to 906 s each on 8 vCPUs (AMD EPYC, Intel Xeon).", "single points in HSE06, DD-PBE0, HISS, with the search for lower states, in our DFT code, 6 runs (160 atoms): 45 to 78 s each on one H100.", "HSE06 saddle search and single point, in our DFT code, 3 runs (160 atoms): 32 to 33 s each on one H100.", "r²SCAN relaxation and single point, in our DFT code, 3 runs (160 atoms): 405 to 1,142 s each on 8 vCPUs (Intel Xeon).", "HSE06 relaxation and single point, in our DFT code, 3 runs (160 atoms): 23 to 34 s each on one H100.", "the whole cell's rough r²SCAN force constants, by finite differences, in our DFT code, 4 runs (160 atoms): 179 to 187 s each on one H100."]}